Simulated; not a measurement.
{"formula": "RbRaVS4", "space_group": "P2_1/m", "property": "band gap", "method": {"name": "HSE06, without phonons or spin–orbit coupling, but for the values that name the coupling", "program": "dft", "known_error": "We have no test on such crystals, and in our tests on other compounds of early transition metals HSE06 was usually wider than the measured gap, mostly an edge of absorption, by 0.4 to 1.0 eV."}, "notes": ["HSE06's band edges were sought on its k-mesh, at points where the ground state's bands lie at or near their edges, and where its own levels pointed to a narrower gap. So a place that symmetry doesn't fix is usually taken from those bands, and is only rough.", "The change that spin–orbit coupling makes to the gap is from HSE06 made self-consistent with it.", "Coordinates of k are in the reciprocal axes of the conventional cell.", "The remaining notes are on the crystal's structure and ground state.", "Nearly all the compounds of Ra from which the hull is built are copies of like elements' compounds, so a missing competing phase is likelier than usual."], "structure": {"cell": {"a": 6.777, "b": 6.811, "c": 9.354, "beta": 108.96}, "sites": [["Rb", "2e", 0.1686, 0.25, 0.4115], ["Ra", "2e", 0.2804, 0.25, 0.9687], ["V", "2e", 0.6739, 0.25, 0.7796], ["S", "2e", 0.829, 0.25, 0.0247], ["S", "2e", 0.8935, 0.25, 0.66], ["S", "4f", 0.5239, 0.0009, 0.2757]], "relaxed_in": "r²SCAN+rVV10", "starting_structure": "a guess, made by putting other elements into another crystal's structure, with its cell estimated from like compounds, by learned potentials and a fit to DFT's volumes"}, "values": {"band_gap_eV": 2.56, "gap_type": "indirect", "valence_top_at": "zone-boundary point k = (0.5, 0, 0)", "conduction_bottom_at": "Γ", "least_direct_gap_eV": 2.63, "least_direct_gap_at": "near k = (0.28, 0, −0.07)", "band_gap_with_spin_orbit_eV": 2.56, "least_direct_gap_with_spin_orbit_eV": 2.62}, "ground_state": {"method": "r²SCAN+rVV10", "program": "dft", "energy_above_hull_meV_per_atom": 0, "band_gap_eV": 1.82, "band_gap_with_spin_orbit_eV": 1.82, "magnetic_order": "none"}, "run_times": {"this_property": ["HSE06 single point with band energies (14 atoms, 24 k-points, bands at 6 k-points): 22 s on 32 vCPUs (Intel Xeon).", "HSE06 single point with band energies (14 atoms, 12 k-points, bands at 3 k-points): 21 s on 16 vCPUs (Intel Xeon).", "HSE06+SOC single point with band energies (14 atoms, 12 k-points, bands at 3 k-points): 12 min on 32 vCPUs (Intel Xeon).", "Together these used 6.6 vCPU-hours."]}}